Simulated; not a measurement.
{"material": "I-42m Ag₂BaGeS₄(110) on C2/m Zn₂V₂O₇(021)", "family": "junctions of semiconductors and insulators", "design": {"substrate": "Zn2V2O7", "film": "Ag2BaGeS4", "fit": 1}, "method": "One abrupt interface between two stoichiometric slabs in vacuum, at 0 K, with the film strained to the substrate. Indices are on the axes of each space group's standard setting. Each crystal was relaxed beforehand in r²SCAN+rVV10 in VASP. The learned potential PET-MAD ranked its faces and endings, and with D3 chose the arrangement, and but for magnetic metals and some other magnets set the film's thinning and inner displacements and each slab's far face, which DFT holds as they are. r²SCAN+rVV10 in our DFT code (PAW, 480 eV, dipole correction) relaxed up to 6 Å on each side of the interface, and the same atoms of each slab alone, for up to three pairs of endings. The values are those of the pair with the highest work of separation less the cost of its two cuts, which is the potential's less what the bare slabs gain in DFT. Band edges are those of the unstrained bulk crystals in HSE06, plus any spin–orbit shift from r²SCAN in VASP, lined up by the atoms' potentials in each slab's middle, and followed to the interface along any field there.", "check_against_measurements": {"summary": "The valence offsets were compared with published measurements on 103 pairs, whatever face was measured, and the conduction offsets on 40, many of them derived from measured gaps. They were 0.91 and 0.93 eV off (root mean square). Half of the valence offsets were within 0.38 eV, but 19 missed by over 1 eV, and the worst by 3.9 eV. Sorted afterwards, those with a face that is said to be made neutral by a partly filled plane, or with a warning of a field, did no better than predicting no change, and those with a gap of over 6 eV were about 1.2 eV off. The work and the dipole are unchecked. About a fifth of the library was added after this comparison: most of its magnets, ordered alloys and semimetals, every crystal of over 24 atoms, and those with Pr, Nd or a noble gas.", "properties": {"valence offset": {"bar": "missed, with a mean error in a change of 0.92 eV, against a bar of 0.35 and 1.76 for predicting no change", "least_change_taken_as_resolved": "0.95 eV"}, "conduction offset": {"bar": "missed, with a mean error in a change of 0.70 eV, against a bar of 0.35 and 1.42 for predicting no change", "least_change_taken_as_resolved": "0.95 eV"}}}, "known_limit": "Our DFT code often warns that a k-mesh, which is shifted off Γ, lacks the crystal's symmetry. For 107 bulk crystals with that warning, the HSE06 gaps were within 0.1 eV of VASP's. Its effect on the slabs is untested.", "warnings": ["Nothing tests how far the two crystals would react in time, or whether this interface could be grown. Other faces, endings or oxygen contents can give very different values."], "caution": "Some of these results are doubtful; see the notes after them.", "substrate": {"formula": "Zn2V2O7", "space_group": "C2/m", "lattice_lengths_A": [6.448, 8.465, 4.968], "face": "(021)", "cells_in_the_ending": 1, "outer_planes_before_relaxing": "O, O at 1.3 Å, ZnVO at 1.7 Å, O₂ at 2.1 Å", "on_the_relaxed_bare_face": "each element's outermost atom lies at a depth of 0.0 Å for O, 1.5 Å for V and 1.8 Å for Zn", "hse06_gap_eV": 3.45, "r2scan_rvv10_gap_without_spin_orbit_coupling_eV": 2.27, "spin_orbit_coupling_included": true, "bare_ionisation_energy_eV": 8.78, "bare_electron_affinity_eV": 5.33}, "film": {"formula": "Ag2BaGeS4", "space_group": "I-42m", "lattice_lengths_A": [6.813, 6.813, 8.001], "face": "(110)", "cells_in_the_ending": 1, "outer_planes_before_relaxing": "Ag, S at 0.6 Å, BaGeS₂ at 2.4 Å (the cut goes through a plane of Ag₂, and leaves it partly filled, with Ag)", "on_the_relaxed_bare_face": "each element's outermost atom lies at a depth of 0.0 Å for S, 0.3 Å for Ag, 1.8 Å for Ge and 2.0 Å for Ba", "note": "The lattice lengths are the unstrained crystal's, and the bare levels the strained film's.", "hse06_gap_eV": 1.63, "r2scan_rvv10_gap_without_spin_orbit_coupling_eV": 0.98, "spin_orbit_coupling_included": true, "bare_ionisation_energy_eV": 4.99, "bare_electron_affinity_eV": 3.37}, "fit": "2 cells of Ag₂BaGeS₄(110) on 2 of Zn₂V₂O₇(021), with [1-1-1] along [100], in 82.7 Å² and 212 atoms; the film is strained by +4.2% and +3.0% in the plane and −2.6% along its normal", "values": {"valence_offset_eV": 2.86, "conduction_offset_eV": 1.03, "work_of_separation_J_per_m2": 0.82, "shortest_distance_across_A": 2.26, "interface_dipole_eV": -0.93, "alignment": "staggered (type II), with the lower conduction edge in Zn₂V₂O₇ and the higher valence edge in Ag₂BaGeS₄"}, "standard_errors": {"valence_offset_eV": 0.2, "conduction_offset_eV": 0.2, "interface_dipole_eV": 0.2}, "definitions": {"valence_offset_eV": "The film's valence edge less the substrate's.", "conduction_offset_eV": "The film's conduction edge less the substrate's.", "work_of_separation_J_per_m2": "The energy to part the interface into two relaxed slabs, with the film still strained.", "shortest_distance_across_A": "The shortest distance between an atom of the substrate and one of the film.", "interface_dipole_eV": "How far joining raises the film's levels against the substrate's, from where a common vacuum level puts them.", "standard_errors": "Rough allowances for tied endings, a field in a slab, charge in r²SCAN's bands or a semimetal's gap on the k-mesh. They aren't statistical, and leave out the method's own error."}, "search": ["the learned potential PET-MAD, with D3's dispersion, relaxed 32 placings, and has a work of separation of 0.85 J/m² for this one", "Zn₂V₂O₇ ends, before relaxing and in one cell of its face, in O, O at 1.3 Å, ZnVO at 1.7 Å, O₂ at 2.1 Å", "Ag₂BaGeS₄ ends, before relaxing and in one cell of its face, in Ag, S at 0.6 Å, BaGeS₂ at 2.4 Å (the cut goes through a plane of Ag₂, and leaves it partly filled, with Ag)"], "other_endings": [], "bonding": "shortest distance across 2.26 Å (Ag–O, the film's atom first); contacts within 1.17 times their covalent radii and 0.7 Å of both atoms' shortest: Ag–O 2.4 per nm² at 2.26–2.37 Å, S–Zn 3.6 per nm² at 2.36–2.61 Å, Ba–O 2.4 per nm² at 2.60–2.61 Å", "structure": {"cell_A": [[6.448, 0.0, 0.0], [2.405, 12.829, 0.0], [0.0, 0.0, 56.0]], "symbols": "O O Zn V O O O V Zn O O O O Zn V O O O V Zn O O O O Zn V O O O V Zn O O O O Zn V O O O V Zn O O O O Zn V O O O V Zn O O O O Zn V O O O V Zn O O O O Zn V O O O V Zn O O O O Zn V O O O V Zn O O O O Zn V O O O V Zn O O O O Zn V O O O V Zn O O O O Zn V O O O V Zn O O O O Zn V O O O V Zn O O Ag S Ba Ge S S S Ag Ag S Ba Ge S S S Ag Ag S Ba Ge S S S Ag Ag S Ba Ge S S S Ag Ag S Ba Ge S S S Ag Ag S Ba Ge S S S Ag Ag S Ba Ge S S S Ag Ag S Ba Ge S S S Ag Ag S Ba Ge S S S Ag Ag S Ba Ge S S S Ag", "substrate_atoms": 132, "positions_from_the_learned_potential_A": [[3.03, 5.71, 6.77], [0.9, 4.73, 8.17], [1.15, 2.75, 8.58], [2.86, 5.23, 8.26], [1.68, 0.93, 8.22], [4.65, 5.16, 8.82], [2.96, 3.38, 8.53], [6.18, 5.83, 8.92], [4.2, 2.13, 9.13], [4.43, 0.21, 9.28], [6.05, 2.64, 9.74], [6.49, 5.94, 10.62], [3.97, 2.12, 11.19], [3.96, 0.01, 11.3], [6.18, 2.53, 11.48], [3.25, 4.93, 11.68], [1.44, 2.94, 11.66], [6.14, 0.97, 12.05], [3.08, 3.3, 12.13], [5.3, 5.78, 12.2], [5.49, 3.75, 12.52], [2.84, 0.04, 12.98], [3.22, 3.06, 13.8], [5.09, 5.76, 14.27], [5.25, 3.71, 14.58], [7.39, 6.2, 14.66], [6.45, 2.15, 14.83], [4.64, 0.15, 14.98], [7.27, 4.57, 15.13], [6.32, 0.52, 15.3], [2.02, 3.01, 15.38], [2.17, 0.96, 15.69], [4.04, 3.66, 16.16], [6.45, 0.26, 16.98], [1.87, 2.96, 17.45], [2.02, 0.92, 17.76], [4.17, 3.41, 17.84], [1.2, 5.77, 18.01], [5.85, 3.77, 18.16], [4.04, 1.78, 18.31], [1.08, 4.14, 18.48], [5.25, 0.22, 18.56], [3.38, 4.58, 18.87], [0.82, 0.87, 19.35], [1.2, 3.89, 20.16], [5.01, 0.26, 20.64], [3.06, 4.54, 20.99], [0.88, 0.65, 21.02], [4.29, 2.97, 21.25], [2.55, 0.98, 21.48], [5.24, 5.38, 21.42], [4.23, 1.37, 21.74], [6.41, 3.81, 21.73], [6.51, 1.81, 22.07], [1.72, 4.39, 22.55], [4.4, 1.19, 23.48], [6.38, 3.65, 24.18], [6.21, 1.62, 24.21], [2.02, 4.21, 24.25], [1.15, 0.29, 24.52], [3.79, 4.51, 23.88], [2.27, 2.76, 25.18], [5.24, 4.93, 24.66], [3.05, 0.97, 24.93], [1.64, 5.51, 25.22], [4.94, 4.9, 26.27], [7.45, 12.13, 6.77], [5.32, 11.15, 8.17], [5.58, 9.17, 8.58], [7.28, 11.65, 8.26], [6.11, 7.35, 8.22], [2.63, 11.57, 8.82], [7.39, 9.8, 8.53], [4.16, 12.24, 8.92], [2.17, 8.54, 9.13], [2.41, 6.63, 9.28], [4.03, 9.06, 9.74], [4.47, 12.35, 10.62], [1.95, 8.53, 11.19], [1.94, 6.42, 11.3], [4.15, 8.94, 11.48], [7.67, 11.34, 11.68], [5.87, 9.36, 11.66], [4.12, 7.39, 12.05], [7.51, 9.72, 12.13], [3.28, 12.19, 12.2], [3.47, 10.16, 12.52], [7.27, 6.46, 12.98], [7.65, 9.47, 13.8], [3.07, 12.17, 14.27], [3.22, 10.13, 14.58], [5.37, 12.62, 14.66], [4.43, 8.56, 14.83], [2.62, 6.57, 14.98], [5.25, 10.99, 15.13], [4.3, 6.93, 15.3], [6.45, 9.42, 15.38], [6.6, 7.38, 15.69], [2.02, 10.08, 16.16], [4.43, 6.68, 16.98], [6.3, 9.38, 17.45], [6.45, 7.33, 17.76], [2.15, 9.82, 17.84], [5.63, 12.18, 18.01], [3.83, 10.19, 18.16], [2.02, 8.19, 18.31], [5.5, 10.55, 18.48], [3.22, 6.63, 18.56], [7.8, 11.0, 18.87], [5.25, 7.28, 19.35], [5.63, 10.3, 20.16], [2.95, 6.56, 20.68], [7.6, 10.99, 20.9], [5.42, 7.0, 21.0], [2.32, 9.37, 21.2], [7.04, 7.39, 21.52], [3.12, 11.85, 21.45], [2.3, 7.78, 21.74], [4.35, 10.3, 21.64], [4.51, 8.22, 21.89], [6.34, 11.16, 22.44], [2.52, 7.64, 23.48], [4.03, 10.17, 23.66], [4.54, 8.19, 23.87], [6.59, 10.79, 24.07], [5.61, 6.57, 24.18], [8.19, 11.22, 24.48], [6.4, 9.1, 24.26], [3.54, 11.37, 24.8], [7.42, 7.35, 24.74], [5.58, 11.77, 25.1], [3.54, 10.73, 26.33], [6.63, 3.43, 48.95], [6.54, 7.89, 49.23], [4.85, 10.18, 47.22], [7.47, 7.09, 47.39], [6.93, 4.92, 47.16], [3.25, 7.21, 47.4], [6.64, 8.06, 45.55], [3.82, 7.35, 45.0], [8.28, 9.84, 44.88], [2.73, 4.74, 44.37], [7.39, 6.9, 42.6], [4.76, 10.11, 42.6], [4.13, 7.96, 42.61], [5.78, 3.94, 42.6], [2.72, 4.7, 40.81], [7.96, 10.11, 40.25], [4.14, 6.9, 40.27], [6.54, 7.91, 39.7], [4.76, 10.11, 37.91], [7.38, 6.91, 37.91], [6.75, 4.75, 37.91], [3.15, 7.15, 37.91], [6.55, 7.91, 36.12], [4.14, 6.91, 35.56], [7.96, 10.1, 35.57], [2.72, 4.7, 35.01], [7.39, 6.9, 33.22], [4.76, 10.11, 33.22], [4.13, 7.96, 33.22], [5.78, 3.94, 33.22], [2.75, 4.72, 31.45], [8.27, 9.8, 30.96], [3.91, 7.32, 30.83], [6.63, 7.98, 30.36], [4.81, 10.28, 28.54], [7.52, 6.92, 28.61], [6.99, 4.76, 28.71], [3.26, 7.25, 28.48], [6.54, 7.91, 26.88], [0.75, 3.03, 26.95], [7.84, 9.84, 48.95], [5.34, 1.47, 49.23], [3.65, 3.77, 47.22], [6.27, 0.67, 47.39], [8.14, 11.34, 47.16], [2.05, 0.8, 47.4], [5.44, 1.65, 45.55], [2.61, 0.93, 45.0], [7.07, 3.42, 44.88], [3.93, 11.15, 44.37], [6.18, 0.49, 42.6], [3.55, 3.7, 42.6], [2.93, 1.55, 42.61], [6.98, 10.36, 42.6], [3.92, 11.12, 40.81], [6.76, 3.7, 40.25], [2.94, 0.48, 40.27], [5.34, 1.5, 39.7], [3.56, 3.69, 37.91], [6.18, 0.49, 37.91], [7.96, 11.17, 37.91], [1.95, 0.73, 37.91], [5.34, 1.49, 36.12], [2.94, 0.49, 35.56], [6.76, 3.69, 35.57], [3.92, 11.12, 35.01], [6.18, 0.49, 33.22], [3.55, 3.7, 33.22], [2.93, 1.55, 33.22], [6.98, 10.36, 33.22], [3.91, 11.16, 31.47], [7.03, 3.44, 30.95], [2.62, 1.08, 30.72], [5.27, 1.73, 30.26], [3.79, 4.0, 28.36], [6.01, 0.59, 28.49], [7.77, 11.35, 28.87], [1.79, 0.83, 28.38], [5.11, 1.48, 26.61], [8.03, 9.79, 26.97]], "relaxed_positions_A": [[3.03, 5.71, 6.77], [0.9, 4.73, 8.17], [1.15, 2.75, 8.58], [2.86, 5.23, 8.26], [1.68, 0.93, 8.22], [4.65, 5.16, 8.82], [2.96, 3.38, 8.53], [6.18, 5.83, 8.92], [4.2, 2.13, 9.13], [4.43, 0.21, 9.28], [6.05, 2.64, 9.74], [6.49, 5.94, 10.62], [3.97, 2.12, 11.19], [3.96, 0.01, 11.3], [6.18, 2.53, 11.48], [3.25, 4.93, 11.68], [1.44, 2.94, 11.66], [6.14, 0.97, 12.05], [3.08, 3.3, 12.13], [5.3, 5.78, 12.2], [5.49, 3.75, 12.52], [2.84, 0.04, 12.98], [3.22, 3.06, 13.8], [5.09, 5.76, 14.27], [5.25, 3.71, 14.58], [7.39, 6.2, 14.66], [6.45, 2.15, 14.83], [4.64, 0.15, 14.98], [7.27, 4.57, 15.13], [6.32, 0.52, 15.3], [2.02, 3.01, 15.38], [2.17, 0.96, 15.69], [4.04, 3.66, 16.16], [6.45, 0.26, 16.98], [1.87, 2.96, 17.45], [2.02, 0.92, 17.76], [4.17, 3.41, 17.84], [1.2, 5.77, 18.01], [5.85, 3.77, 18.16], [4.04, 1.78, 18.31], [1.08, 4.14, 18.48], [5.25, 0.22, 18.56], [3.38, 4.58, 18.87], [0.82, 0.87, 19.35], [1.2, 3.89, 20.16], [5.01, 0.25, 20.62], [3.09, 4.55, 21.01], [0.89, 0.65, 21.03], [4.3, 2.96, 21.24], [2.55, 0.98, 21.47], [5.24, 5.37, 21.42], [4.25, 1.36, 21.73], [6.42, 3.81, 21.76], [6.49, 1.8, 22.05], [1.75, 4.4, 22.52], [4.4, 1.19, 23.47], [6.38, 3.65, 24.1], [6.2, 1.62, 24.27], [2.01, 4.22, 24.24], [1.18, 0.31, 24.51], [3.79, 4.53, 23.86], [2.27, 2.78, 25.17], [5.25, 4.95, 24.63], [3.08, 0.98, 25.0], [1.62, 5.51, 25.2], [4.98, 4.88, 26.23], [7.45, 12.13, 6.77], [5.32, 11.15, 8.17], [5.58, 9.17, 8.58], [7.28, 11.65, 8.26], [6.11, 7.35, 8.22], [2.63, 11.57, 8.82], [7.39, 9.8, 8.53], [4.16, 12.24, 8.92], [2.17, 8.54, 9.13], [2.41, 6.63, 9.28], [4.03, 9.06, 9.74], [4.47, 12.35, 10.62], [1.95, 8.53, 11.19], [1.94, 6.42, 11.3], [4.15, 8.94, 11.48], [7.67, 11.34, 11.68], [5.87, 9.36, 11.66], [4.12, 7.39, 12.05], [7.51, 9.72, 12.13], [3.28, 12.19, 12.2], [3.47, 10.16, 12.52], [7.27, 6.46, 12.98], [7.65, 9.47, 13.8], [3.07, 12.17, 14.27], [3.22, 10.13, 14.58], [5.37, 12.62, 14.66], [4.43, 8.56, 14.83], [2.62, 6.57, 14.98], [5.25, 10.99, 15.13], [4.3, 6.93, 15.3], [6.45, 9.42, 15.38], [6.6, 7.38, 15.69], [2.02, 10.08, 16.16], [4.43, 6.68, 16.98], [6.3, 9.38, 17.45], [6.45, 7.33, 17.76], [2.15, 9.82, 17.84], [5.63, 12.18, 18.01], [3.83, 10.19, 18.16], [2.02, 8.19, 18.31], [5.5, 10.55, 18.48], [3.22, 6.63, 18.56], [7.8, 11.0, 18.87], [5.25, 7.28, 19.35], [5.63, 10.3, 20.16], [2.96, 6.57, 20.66], [7.61, 11.0, 20.92], [5.42, 7.01, 21.0], [2.31, 9.38, 21.2], [7.04, 7.38, 21.51], [3.12, 11.84, 21.46], [2.31, 7.78, 21.74], [4.38, 10.32, 21.68], [4.5, 8.22, 21.88], [6.32, 11.18, 22.42], [2.52, 7.63, 23.47], [4.05, 10.15, 23.69], [4.55, 8.2, 23.88], [6.6, 10.82, 24.05], [5.61, 6.59, 24.15], [8.2, 11.28, 24.43], [6.45, 9.13, 24.23], [3.55, 11.39, 24.8], [7.42, 7.37, 24.75], [5.58, 11.77, 25.1], [3.51, 10.81, 26.35], [6.64, 3.43, 48.94], [6.54, 7.89, 49.21], [4.85, 10.18, 47.2], [7.47, 7.09, 47.38], [6.94, 4.93, 47.15], [3.25, 7.22, 47.38], [6.64, 8.06, 45.54], [3.82, 7.35, 44.98], [8.28, 9.84, 44.86], [2.73, 4.74, 44.36], [7.39, 6.9, 42.59], [4.76, 10.12, 42.59], [4.13, 7.96, 42.59], [5.78, 3.94, 42.59], [2.72, 4.7, 40.8], [7.97, 10.12, 40.24], [4.14, 6.9, 40.25], [6.54, 7.91, 39.69], [4.77, 10.11, 37.89], [7.38, 6.91, 37.9], [6.76, 4.76, 37.9], [3.15, 7.15, 37.9], [6.55, 7.91, 36.1], [4.14, 6.91, 35.55], [7.97, 10.11, 35.56], [2.72, 4.71, 34.99], [7.39, 6.9, 33.2], [4.76, 10.12, 33.2], [4.13, 7.96, 33.2], [5.78, 3.94, 33.2], [2.75, 4.71, 31.42], [8.28, 9.8, 30.97], [3.88, 7.32, 30.81], [6.62, 8.0, 30.33], [4.81, 10.31, 28.55], [7.5, 6.94, 28.59], [6.99, 4.79, 28.72], [3.24, 7.29, 28.43], [6.5, 7.92, 26.86], [0.74, 3.08, 26.95], [7.84, 9.85, 48.94], [5.34, 1.48, 49.21], [3.65, 3.77, 47.2], [6.27, 0.68, 47.38], [8.14, 11.34, 47.15], [2.05, 0.8, 47.38], [5.44, 1.65, 45.54], [2.62, 0.94, 44.98], [7.07, 3.43, 44.86], [3.93, 11.15, 44.36], [6.19, 0.49, 42.59], [3.55, 3.7, 42.59], [2.93, 1.55, 42.59], [6.98, 10.36, 42.59], [3.92, 11.12, 40.8], [6.76, 3.7, 40.24], [2.94, 0.49, 40.25], [5.34, 1.5, 39.69], [3.56, 3.7, 37.89], [6.18, 0.49, 37.9], [7.96, 11.17, 37.9], [1.95, 0.74, 37.9], [5.34, 1.5, 36.1], [2.94, 0.49, 35.55], [6.76, 3.69, 35.56], [3.92, 11.12, 34.99], [6.19, 0.49, 33.2], [3.55, 3.7, 33.2], [2.93, 1.55, 33.2], [6.98, 10.36, 33.2], [3.91, 11.16, 31.44], [7.03, 3.41, 30.97], [2.6, 1.11, 30.69], [5.25, 1.73, 30.2], [3.8, 4.04, 28.38], [6.02, 0.59, 28.45], [7.8, 11.34, 28.81], [1.79, 0.86, 28.32], [5.1, 1.51, 26.55], [8.06, 9.74, 26.95]], "largest_force_eV_per_A": 0.016}, "notes_on_the_results": {"warnings": ["In the slab of Ag₂BaGeS₄, the elements' potentials have shifted from the bulk's by amounts that differ by 0.29 eV, and their mean places its edges.", "Ag₂BaGeS₄'s bare levels, and so the dipole, are those of its partly filled plane, and may be far from a real surface's. So may the line-up, where the crystals hardly bond.", "In r²SCAN's narrower gaps the two crystals' bands overlap, so charge that passes between them may make the offsets too small."]}, "run_times": ["structure search with the learned potential PET-MAD and D3 (212 atoms): 510 s on 16 vCPUs (Intel Xeon).", "r²SCAN+rVV10 potentials and edges of a bulk crystal in our DFT code, 2 runs (8 to 11 atoms): 5 to 6 s each on 16 vCPUs (AMD EPYC).", "HSE06 band edges of a bulk crystal in our DFT code, 2 runs (8 to 11 atoms): 8 to 12 s each on 16 vCPUs (AMD EPYC).", "r²SCAN+rVV10 relaxation of a slab in our DFT code, 3 runs (80 to 212 atoms): 94 to 1,298 s each on 16 vCPUs (Intel Xeon).", "r²SCAN+rVV10 single point of a slab in our DFT code, 3 runs (80 to 212 atoms): 86 to 341 s each on 16 vCPUs (Intel Xeon)."]}